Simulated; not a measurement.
{"material": "P6₃/mmc Sc₂O₂S(0001) on Cmcm BaPdS₂(110)", "family": "junctions of semiconductors and insulators", "design": {"substrate": "BaPdS2", "film": "Sc2O2S", "fit": 1}, "method": "One abrupt interface between two stoichiometric slabs in vacuum, at 0 K, with the film strained to the substrate. Indices are on the axes of each space group's standard setting. Each crystal was relaxed beforehand in r²SCAN+rVV10 in VASP. The learned potential PET-MAD ranked its faces and endings, and with D3 chose the arrangement, and but for magnetic metals and some other magnets set the film's thinning and inner displacements and each slab's far face, which DFT holds as they are. r²SCAN+rVV10 in our DFT code (PAW, 480 eV, dipole correction) relaxed up to 6 Å on each side of the interface, and the same atoms of each slab alone, for up to three pairs of endings. The values are those of the pair with the highest work of separation less the cost of its two cuts, which is the potential's less what the bare slabs gain in DFT. Band edges are those of the unstrained bulk crystals in HSE06, plus any spin–orbit shift from r²SCAN in VASP, lined up by the atoms' potentials in each slab's middle, and followed to the interface along any field there.", "check_against_measurements": {"summary": "The valence offsets were compared with published measurements on 103 pairs, whatever face was measured, and the conduction offsets on 40, many of them derived from measured gaps. They were 0.91 and 0.93 eV off (root mean square). Half of the valence offsets were within 0.38 eV, but 19 missed by over 1 eV, and the worst by 3.9 eV. Sorted afterwards, those with a face that is said to be made neutral by a partly filled plane, or with a warning of a field, did no better than predicting no change, and those with a gap of over 6 eV were about 1.2 eV off. The work and the dipole are unchecked. About a fifth of the library was added after this comparison: most of its magnets, ordered alloys and semimetals, every crystal of over 24 atoms, and those with Pr, Nd or a noble gas.", "properties": {"valence offset": {"bar": "missed, with a mean error in a change of 0.92 eV, against a bar of 0.35 and 1.76 for predicting no change", "least_change_taken_as_resolved": "0.95 eV"}, "conduction offset": {"bar": "missed, with a mean error in a change of 0.70 eV, against a bar of 0.35 and 1.42 for predicting no change", "least_change_taken_as_resolved": "0.95 eV"}}}, "warnings": ["Nothing tests how far the two crystals would react in time, or whether this interface could be grown. Other faces, endings or oxygen contents can give very different values."], "substrate": {"formula": "BaPdS2", "space_group": "Cmcm", "lattice_lengths_A": [6.777, 10.667, 5.605], "face": "(110)", "cells_in_the_ending": 1, "outer_planes_before_relaxing": "BaS, S at 1.2 Å, Pd₂ at 2.0 Å, S at 2.8 Å", "on_the_relaxed_bare_face": "each element's outermost atom lies at a depth of 0.0 Å for S, 0.2 Å for Ba and 1.9 Å for Pd", "hse06_gap_eV": 1.2, "r2scan_rvv10_gap_without_spin_orbit_coupling_eV": 0.33, "spin_orbit_coupling_included": true, "bare_ionisation_energy_eV": 4.14, "bare_electron_affinity_eV": 2.94}, "film": {"formula": "Sc2O2S", "space_group": "P6_3/mmc", "lattice_lengths_A": [3.527, 3.527, 12.538], "face": "(0001)", "cells_in_the_ending": 1, "outer_planes_before_relaxing": "O, Sc at 0.5 Å, S at 2.3 Å", "on_the_relaxed_bare_face": "each element's outermost atom lies at a depth of 0.0 Å for O, 0.6 Å for Sc and 2.4 Å for S", "note": "The lattice lengths are the unstrained crystal's, and the bare levels the strained film's.", "hse06_gap_eV": 3.24, "r2scan_rvv10_gap_without_spin_orbit_coupling_eV": 2.39, "spin_orbit_coupling_included": false, "bare_ionisation_energy_eV": 6.0, "bare_electron_affinity_eV": 2.75}, "fit": "10 cells of Sc₂O₂S(0001) on 3 of BaPdS₂(110), with [1-100] along [1-10], in 106.2 Å² and 246 atoms; the film is strained by +3.4% and −4.7% in the plane and +0.6% along its normal", "values": {"valence_offset_eV": -1.04, "conduction_offset_eV": 1.0, "work_of_separation_J_per_m2": 0.43, "shortest_distance_across_A": 2.73, "interface_dipole_eV": 0.82, "alignment": "straddling (type I), with the lower conduction edge in BaPdS₂ and the higher valence edge in BaPdS₂"}, "standard_errors": {}, "definitions": {"valence_offset_eV": "The film's valence edge less the substrate's.", "conduction_offset_eV": "The film's conduction edge less the substrate's.", "work_of_separation_J_per_m2": "The energy to part the interface into two relaxed slabs, with the film still strained.", "shortest_distance_across_A": "The shortest distance between an atom of the substrate and one of the film.", "interface_dipole_eV": "How far joining raises the film's levels against the substrate's, from where a common vacuum level puts them."}, "search": ["the learned potential PET-MAD, with D3's dispersion, relaxed 32 placings, and has a work of separation of 0.53 J/m² for this one", "BaPdS₂ ends, before relaxing and in one cell of its face, in BaS, S at 1.2 Å, Pd₂ at 2.0 Å, S at 2.8 Å", "Sc₂O₂S ends, before relaxing and in one cell of its face, in O, Sc at 0.5 Å, S at 2.3 Å"], "other_endings": [], "bonding": "shortest distance across 2.73 Å (Sc–S, the film's atom first); contacts within 1.17 times their covalent radii and 0.7 Å of both atoms' shortest: Sc–S 2.8 per nm² at 2.73–2.91 Å, O–Ba 4.7 per nm² at 2.81–3.05 Å, Sc–Ba 1.9 per nm² at 3.42 Å", "structure": {"cell_A": [[0.0, 6.319, 0.0], [-16.814, 0.0, 0.0], [0.0, 0.0, 53.76]], "symbols": "Ba S S Pd Pd S S Ba Ba S S Pd Pd S S Ba Ba S S Pd Pd S S Ba Ba S S Pd Pd S S Ba Ba S S Pd Pd S S Ba Ba S S Pd Pd S S Ba Ba S S Pd Pd S S Ba Ba S S Pd Pd S S Ba Ba S S Pd Pd S S Ba Ba S S Pd Pd S S Ba Ba S S Pd Pd S S Ba Ba S S Pd Pd S S Ba O Sc S Sc O O Sc S Sc O O Sc S Sc O O Sc S Sc O O Sc S Sc O O Sc S Sc O O Sc S Sc O O Sc S Sc O O Sc S Sc O O Sc S Sc O O Sc S Sc O O Sc S Sc O O Sc S Sc O O Sc S Sc O O Sc S Sc O O Sc S Sc O O Sc S Sc O O Sc S Sc O O Sc S Sc O O Sc S Sc O O Sc S Sc O O Sc S Sc O O Sc S Sc O O Sc S Sc O O Sc S Sc O O Sc S Sc O O Sc S Sc O O Sc S Sc O O Sc S Sc O O Sc S Sc O", "substrate_atoms": 96, "positions_from_the_learned_potential_A": [[-7.0, 1.13, 6.75], [-7.01, 4.35, 6.54], [-9.81, 6.27, 7.57], [-8.41, 4.51, 8.42], [-11.2, 4.5, 8.42], [-7.0, 2.8, 9.29], [-9.81, 4.59, 10.37], [-9.81, 1.38, 10.47], [-7.01, 4.12, 12.18], [-7.01, 0.94, 12.27], [-9.81, 2.68, 13.37], [-8.41, 0.95, 14.18], [-11.21, 0.95, 14.18], [-7.01, 5.54, 14.98], [-9.81, 0.96, 16.08], [-9.81, 4.1, 16.17], [-7.01, 0.49, 17.9], [-7.01, 3.63, 17.99], [-9.81, 5.36, 19.09], [-8.41, 3.63, 19.9], [-11.21, 3.63, 19.9], [-7.01, 1.9, 20.7], [-9.81, 3.64, 21.8], [-9.81, 0.46, 21.89], [-7.0, 3.17, 23.57], [-7.01, 6.29, 23.56], [-9.82, 1.79, 24.76], [-8.37, 0.07, 25.53], [-11.17, 0.05, 25.67], [-7.01, 4.61, 26.34], [-9.63, 0.24, 27.47], [-9.73, 3.44, 27.41], [-1.4, 1.13, 6.75], [-1.4, 4.35, 6.54], [-4.2, 6.27, 7.57], [-2.81, 4.51, 8.42], [-5.59, 4.5, 8.42], [-1.4, 2.8, 9.29], [-4.2, 4.59, 10.37], [-4.2, 1.38, 10.47], [-1.4, 4.12, 12.18], [-1.4, 0.94, 12.27], [-4.2, 2.68, 13.37], [-2.8, 0.95, 14.18], [-5.6, 0.95, 14.18], [-1.4, 5.54, 14.98], [-4.2, 0.96, 16.08], [-4.2, 4.1, 16.17], [-1.4, 0.49, 17.9], [-1.4, 3.63, 17.99], [-4.2, 5.36, 19.09], [-2.8, 3.63, 19.9], [-5.6, 3.63, 19.9], [-1.4, 1.9, 20.7], [-4.2, 3.64, 21.8], [-4.2, 0.46, 21.89], [-1.41, 3.17, 23.67], [-1.43, 6.29, 23.76], [-4.2, 1.79, 24.77], [-2.84, 0.05, 25.68], [-5.64, 0.06, 25.53], [-1.45, 4.65, 26.55], [-4.39, 0.24, 27.47], [-4.29, 3.43, 27.42], [-12.61, 1.13, 6.75], [-12.61, 4.35, 6.54], [-15.41, 6.27, 7.57], [-14.02, 4.51, 8.42], [-16.8, 4.5, 8.42], [-12.61, 2.8, 9.29], [-15.41, 4.59, 10.37], [-15.41, 1.38, 10.47], [-12.61, 4.12, 12.18], [-12.61, 0.94, 12.27], [-15.41, 2.68, 13.37], [-14.01, 0.95, 14.18], [0.0, 0.95, 14.18], [-12.61, 5.54, 14.98], [-15.41, 0.96, 16.08], [-15.41, 4.1, 16.17], [-12.61, 0.49, 17.9], [-12.61, 3.63, 17.99], [-15.41, 5.36, 19.09], [-14.01, 3.63, 19.9], [0.0, 3.63, 19.9], [-12.61, 1.9, 20.7], [-15.41, 3.64, 21.8], [-15.41, 0.46, 21.89], [-12.61, 3.18, 23.66], [-12.59, 6.29, 23.75], [-15.41, 1.74, 24.8], [-13.98, 0.04, 25.68], [-0.03, 0.04, 25.68], [-12.56, 4.65, 26.54], [-15.41, 0.2, 27.52], [-15.41, 3.42, 27.41], [-1.96, 1.86, 47.22], [-3.65, 2.93, 46.64], [-1.96, 3.96, 44.85], [-3.64, 2.94, 43.05], [-1.96, 1.84, 42.53], [-3.64, 2.99, 40.9], [-1.96, 1.89, 40.37], [-1.96, 4.03, 38.56], [-1.96, 1.9, 36.76], [-3.64, 2.99, 36.23], [-1.97, 1.83, 34.58], [-3.65, 2.95, 34.11], [-1.95, 3.98, 32.34], [-3.62, 2.89, 30.7], [-1.98, 1.88, 29.9], [-5.33, 1.86, 47.22], [-7.01, 2.93, 46.64], [-5.33, 3.96, 44.85], [-7.01, 2.94, 43.05], [-5.33, 1.84, 42.53], [-7.01, 2.99, 40.9], [-5.32, 1.89, 40.37], [-5.32, 4.03, 38.56], [-5.32, 1.9, 36.76], [-7.01, 2.99, 36.23], [-5.32, 1.83, 34.58], [-7.01, 2.94, 34.09], [-5.33, 3.99, 32.31], [-7.01, 3.0, 30.55], [-5.31, 2.06, 29.83], [-3.65, 5.02, 47.22], [-5.33, 6.09, 46.64], [-3.64, 0.81, 44.85], [-5.33, 6.1, 43.05], [-3.64, 5.0, 42.53], [-5.32, 6.15, 40.9], [-3.64, 5.05, 40.37], [-3.64, 0.87, 38.56], [-3.64, 5.06, 36.76], [-5.32, 6.15, 36.23], [-3.64, 5.01, 34.6], [-5.33, 6.1, 34.07], [-3.66, 0.74, 32.22], [-5.3, 6.13, 30.28], [-3.62, 4.88, 29.91], [-8.69, 1.86, 47.22], [-10.37, 2.93, 46.64], [-8.69, 3.96, 44.85], [-10.37, 2.94, 43.05], [-8.69, 1.84, 42.53], [-10.37, 2.99, 40.9], [-8.69, 1.89, 40.37], [-8.69, 4.03, 38.56], [-8.69, 1.9, 36.76], [-10.37, 2.99, 36.23], [-8.69, 1.83, 34.58], [-10.36, 2.95, 34.11], [-8.68, 3.99, 32.31], [-10.39, 2.89, 30.7], [-8.7, 2.05, 29.83], [-7.01, 5.02, 47.22], [-8.69, 6.09, 46.64], [-7.01, 0.81, 44.85], [-8.69, 6.1, 43.05], [-7.01, 5.0, 42.53], [-8.69, 6.15, 40.9], [-7.01, 5.05, 40.37], [-7.0, 0.87, 38.56], [-7.01, 5.06, 36.76], [-8.69, 6.15, 36.23], [-7.01, 5.01, 34.6], [-8.68, 6.1, 34.07], [-7.01, 0.79, 32.16], [-8.71, 6.14, 30.27], [-7.01, 5.05, 29.83], [-12.05, 1.86, 47.22], [-13.73, 2.93, 46.64], [-12.05, 3.96, 44.85], [-13.73, 2.94, 43.05], [-12.05, 1.84, 42.53], [-13.73, 2.99, 40.9], [-12.05, 1.89, 40.37], [-12.05, 4.03, 38.56], [-12.05, 1.9, 36.76], [-13.73, 2.99, 36.23], [-12.05, 1.83, 34.58], [-13.74, 2.94, 34.1], [-12.06, 3.98, 32.34], [-13.7, 2.93, 30.62], [-12.03, 1.88, 29.9], [-10.37, 5.02, 47.22], [-12.05, 6.09, 46.64], [-10.37, 0.81, 44.85], [-12.05, 6.1, 43.05], [-10.37, 5.0, 42.53], [-12.05, 6.15, 40.9], [-10.37, 5.05, 40.37], [-10.37, 0.87, 38.56], [-10.37, 5.06, 36.76], [-12.05, 6.15, 36.23], [-10.37, 5.01, 34.6], [-12.05, 6.1, 34.09], [-10.36, 0.75, 32.21], [-12.06, 6.06, 30.42], [-10.39, 4.88, 29.91], [-15.42, 1.86, 47.22], [-0.28, 2.93, 46.64], [-15.41, 3.96, 44.85], [-0.28, 2.94, 43.05], [-15.41, 1.84, 42.53], [-0.28, 2.99, 40.9], [-15.41, 1.89, 40.37], [-15.41, 4.03, 38.56], [-15.41, 1.9, 36.76], [-0.28, 2.99, 36.23], [-15.41, 1.83, 34.59], [-0.27, 2.95, 34.1], [-15.41, 3.97, 32.33], [-0.31, 2.93, 30.62], [-15.41, 2.1, 29.85], [-13.73, 5.02, 47.22], [-15.42, 6.09, 46.64], [-13.73, 0.81, 44.85], [-15.41, 6.1, 43.05], [-13.73, 5.0, 42.53], [-15.41, 6.15, 40.9], [-13.73, 5.05, 40.37], [-13.73, 0.87, 38.56], [-13.73, 5.06, 36.76], [-15.41, 6.15, 36.23], [-13.73, 5.01, 34.6], [-15.41, 6.09, 34.07], [-13.74, 0.76, 32.2], [-15.41, 6.1, 30.27], [-13.75, 4.94, 29.89], [-0.28, 5.02, 47.22], [-1.96, 6.09, 46.64], [-0.28, 0.81, 44.85], [-1.96, 6.1, 43.05], [-0.28, 5.0, 42.53], [-1.96, 6.15, 40.9], [-0.28, 5.05, 40.37], [-0.28, 0.87, 38.56], [-0.28, 5.06, 36.76], [-1.96, 6.15, 36.23], [-0.28, 5.01, 34.6], [-1.96, 6.1, 34.09], [-0.27, 0.76, 32.2], [-1.95, 6.06, 30.42], [-0.27, 4.94, 29.89]], "relaxed_positions_A": [[-7.0, 1.13, 6.75], [-7.01, 4.35, 6.54], [-9.81, 6.27, 7.57], [-8.41, 4.51, 8.42], [-11.2, 4.5, 8.42], [-7.0, 2.8, 9.29], [-9.81, 4.59, 10.37], [-9.81, 1.38, 10.47], [-7.01, 4.12, 12.18], [-7.01, 0.94, 12.27], [-9.81, 2.68, 13.37], [-8.41, 0.95, 14.18], [-11.21, 0.95, 14.18], [-7.01, 5.54, 14.98], [-9.81, 0.96, 16.08], [-9.81, 4.1, 16.17], [-7.01, 0.49, 17.9], [-7.01, 3.63, 17.99], [-9.81, 5.36, 19.09], [-8.41, 3.63, 19.9], [-11.21, 3.63, 19.9], [-7.01, 1.9, 20.7], [-9.81, 3.64, 21.8], [-9.81, 0.46, 21.89], [-7.01, 3.17, 23.57], [-7.01, 6.29, 23.6], [-9.83, 1.75, 24.76], [-8.37, 0.05, 25.55], [-11.17, 0.03, 25.69], [-7.01, 4.58, 26.36], [-9.62, 0.21, 27.49], [-9.73, 3.41, 27.37], [-1.4, 1.13, 6.75], [-1.4, 4.35, 6.54], [-4.2, 6.27, 7.57], [-2.81, 4.51, 8.42], [-5.59, 4.5, 8.42], [-1.4, 2.8, 9.29], [-4.2, 4.59, 10.37], [-4.2, 1.38, 10.47], [-1.4, 4.12, 12.18], [-1.4, 0.94, 12.27], [-4.2, 2.68, 13.37], [-2.8, 0.95, 14.18], [-5.6, 0.95, 14.18], [-1.4, 5.54, 14.98], [-4.2, 0.96, 16.08], [-4.2, 4.1, 16.17], [-1.4, 0.49, 17.9], [-1.4, 3.63, 17.99], [-4.2, 5.36, 19.09], [-2.8, 3.63, 19.9], [-5.6, 3.63, 19.9], [-1.4, 1.9, 20.7], [-4.2, 3.64, 21.8], [-4.2, 0.46, 21.89], [-1.41, 3.17, 23.65], [-1.43, 6.3, 23.79], [-4.19, 1.75, 24.76], [-2.84, 0.03, 25.69], [-5.64, 0.05, 25.55], [-1.44, 4.62, 26.55], [-4.39, 0.21, 27.5], [-4.28, 3.41, 27.38], [-12.61, 1.13, 6.75], [-12.61, 4.35, 6.54], [-15.41, 6.27, 7.57], [-14.02, 4.51, 8.42], [-16.8, 4.5, 8.42], [-12.61, 2.8, 9.29], [-15.41, 4.59, 10.37], [-15.41, 1.38, 10.47], [-12.61, 4.12, 12.18], [-12.61, 0.94, 12.27], [-15.41, 2.68, 13.37], [-14.01, 0.95, 14.18], [0.0, 0.95, 14.18], [-12.61, 5.54, 14.98], [-15.41, 0.96, 16.08], [-15.41, 4.1, 16.17], [-12.61, 0.49, 17.9], [-12.61, 3.63, 17.99], [-15.41, 5.36, 19.09], [-14.01, 3.63, 19.9], [0.0, 3.63, 19.9], [-12.61, 1.9, 20.7], [-15.41, 3.64, 21.8], [-15.41, 0.46, 21.89], [-12.6, 3.17, 23.65], [-12.58, 6.3, 23.79], [-15.41, 1.7, 24.8], [-13.99, 0.01, 25.69], [-0.03, 0.01, 25.69], [-12.57, 4.62, 26.55], [-15.41, 0.17, 27.54], [-15.41, 3.39, 27.38], [-1.96, 1.88, 47.24], [-3.65, 2.95, 46.65], [-1.96, 3.98, 44.86], [-3.64, 2.96, 43.06], [-1.96, 1.86, 42.54], [-3.64, 3.01, 40.91], [-1.96, 1.91, 40.38], [-1.96, 4.05, 38.58], [-1.96, 1.91, 36.78], [-3.64, 3.01, 36.25], [-1.97, 1.85, 34.61], [-3.65, 2.97, 34.12], [-1.95, 4.0, 32.36], [-3.62, 2.92, 30.69], [-1.97, 1.89, 29.94], [-5.33, 1.88, 47.24], [-7.01, 2.95, 46.65], [-5.33, 3.98, 44.86], [-7.01, 2.96, 43.06], [-5.33, 1.86, 42.54], [-7.01, 3.01, 40.91], [-5.32, 1.91, 40.38], [-5.32, 4.05, 38.58], [-5.32, 1.91, 36.78], [-7.01, 3.01, 36.25], [-5.32, 1.85, 34.61], [-7.01, 2.96, 34.09], [-5.33, 4.0, 32.34], [-7.01, 3.03, 30.55], [-5.31, 2.07, 29.86], [-3.65, 5.04, 47.24], [-5.33, 6.1, 46.65], [-3.64, 0.82, 44.86], [-5.33, 6.11, 43.06], [-3.64, 5.01, 42.54], [-5.32, 6.17, 40.91], [-3.64, 5.07, 40.38], [-3.64, 0.89, 38.58], [-3.64, 5.07, 36.78], [-5.32, 6.17, 36.25], [-3.64, 5.03, 34.62], [-5.33, 6.11, 34.07], [-3.66, 0.77, 32.24], [-5.29, 6.16, 30.23], [-3.61, 4.9, 29.95], [-8.69, 1.88, 47.24], [-10.37, 2.95, 46.65], [-8.69, 3.98, 44.86], [-10.37, 2.96, 43.06], [-8.69, 1.86, 42.54], [-10.37, 3.01, 40.91], [-8.69, 1.91, 40.38], [-8.69, 4.05, 38.58], [-8.69, 1.91, 36.78], [-10.37, 3.01, 36.25], [-8.69, 1.85, 34.61], [-10.36, 2.97, 34.12], [-8.68, 4.0, 32.34], [-10.39, 2.92, 30.69], [-8.7, 2.07, 29.86], [-7.01, 5.04, 47.24], [-8.69, 6.1, 46.65], [-7.01, 0.82, 44.86], [-8.69, 6.11, 43.06], [-7.01, 5.01, 42.54], [-8.69, 6.17, 40.91], [-7.01, 5.07, 40.38], [-7.0, 0.89, 38.58], [-7.01, 5.07, 36.78], [-8.69, 6.17, 36.25], [-7.01, 5.03, 34.62], [-8.68, 6.11, 34.07], [-7.01, 0.82, 32.18], [-8.72, 6.17, 30.23], [-7.01, 5.08, 29.86], [-12.05, 1.88, 47.24], [-13.74, 2.95, 46.65], [-12.05, 3.98, 44.86], [-13.73, 2.96, 43.06], [-12.05, 1.86, 42.54], [-13.73, 3.01, 40.91], [-12.05, 1.91, 40.38], [-12.05, 4.05, 38.58], [-12.05, 1.91, 36.78], [-13.73, 3.01, 36.25], [-12.05, 1.85, 34.61], [-13.74, 2.96, 34.11], [-12.06, 4.0, 32.36], [-13.7, 2.95, 30.62], [-12.04, 1.89, 29.93], [-10.37, 5.04, 47.24], [-12.05, 6.1, 46.65], [-10.37, 0.82, 44.86], [-12.05, 6.11, 43.06], [-10.37, 5.01, 42.54], [-12.05, 6.17, 40.91], [-10.37, 5.07, 40.38], [-10.37, 0.89, 38.58], [-10.37, 5.07, 36.78], [-12.05, 6.17, 36.25], [-10.37, 5.03, 34.62], [-12.05, 6.12, 34.09], [-10.35, 0.77, 32.24], [-12.06, 6.08, 30.44], [-10.4, 4.9, 29.95], [-15.42, 1.88, 47.24], [-0.28, 2.95, 46.65], [-15.41, 3.98, 44.86], [-0.28, 2.96, 43.06], [-15.41, 1.86, 42.54], [-0.28, 3.01, 40.91], [-15.41, 1.91, 40.38], [-15.41, 4.05, 38.58], [-15.41, 1.91, 36.78], [-0.28, 3.01, 36.25], [-15.41, 1.84, 34.62], [-0.27, 2.96, 34.11], [-15.41, 3.99, 32.35], [-0.31, 2.95, 30.62], [-15.41, 2.11, 29.88], [-13.73, 5.04, 47.24], [-15.42, 6.1, 46.65], [-13.73, 0.82, 44.86], [-15.41, 6.11, 43.06], [-13.73, 5.01, 42.54], [-15.41, 6.17, 40.91], [-13.73, 5.07, 40.38], [-13.73, 0.89, 38.58], [-13.73, 5.07, 36.78], [-15.41, 6.17, 36.25], [-13.73, 5.03, 34.63], [-15.41, 6.1, 34.07], [-13.75, 0.79, 32.23], [-15.41, 6.13, 30.25], [-13.74, 4.97, 29.93], [-0.28, 5.04, 47.24], [-1.96, 6.1, 46.65], [-0.28, 0.82, 44.86], [-1.96, 6.11, 43.06], [-0.28, 5.01, 42.54], [-1.96, 6.17, 40.91], [-0.28, 5.07, 40.38], [-0.28, 0.89, 38.58], [-0.28, 5.07, 36.78], [-1.96, 6.17, 36.25], [-0.28, 5.02, 34.63], [-1.96, 6.12, 34.09], [-0.26, 0.79, 32.23], [-1.95, 6.08, 30.44], [-0.27, 4.97, 29.93]], "largest_force_eV_per_A": 0.032}, "run_times": ["structure search with the learned potential PET-MAD and D3 (246 atoms): 336 s on 16 vCPUs (AMD EPYC).", "r²SCAN+rVV10 potentials and edges of a bulk crystal in our DFT code, 2 runs (8 to 10 atoms): 7 to 9 s each on 16 vCPUs (Intel Xeon).", "HSE06 band edges of a bulk crystal in our DFT code, 2 runs (8 to 10 atoms): 10 to 12 s each on 16 vCPUs (AMD EPYC).", "r²SCAN+rVV10 relaxation of a slab in our DFT code (246 atoms): 1,184 s on 60 vCPUs (Intel Xeon).", "r²SCAN+rVV10 single point of a slab in our DFT code (246 atoms): 390 s on 60 vCPUs (Intel Xeon).", "r²SCAN+rVV10 relaxation of a slab in our DFT code, 2 runs (96 to 150 atoms): 87 to 266 s each on 16 vCPUs (Intel Xeon).", "r²SCAN+rVV10 single point of a slab in our DFT code, 2 runs (96 to 150 atoms): 118 to 205 s each on 16 vCPUs (Intel Xeon)."]}